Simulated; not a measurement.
{"material": "C2/c Bi₂Se₃O₁₀(110) on P3₁21 Se(10-10)", "family": "junctions of semiconductors and insulators", "design": {"substrate": "Se", "film": "Bi2Se3O10", "fit": 1}, "method": "One abrupt interface between two stoichiometric slabs in vacuum, at 0 K, with the film strained to the substrate. Indices are on the axes of each space group's standard setting. Each crystal was relaxed beforehand in r²SCAN+rVV10 in VASP. The learned potential PET-MAD ranked its faces and endings, and with D3 chose the arrangement, and but for magnetic metals and some other magnets set the film's thinning and inner displacements and each slab's far face, which DFT holds as they are. r²SCAN+rVV10 in our DFT code (PAW, 480 eV, dipole correction) relaxed up to 6 Å on each side of the interface, and the same atoms of each slab alone, for up to three pairs of endings. The values are those of the pair with the highest work of separation less the cost of its two cuts, which is the potential's less what the bare slabs gain in DFT. Band edges are those of the unstrained bulk crystals in HSE06, plus any spin–orbit shift, lined up by the atoms' potentials in each slab's middle, and followed to the interface along any field there. The spin–orbit shifts of Bi₂Se₃O₁₀ are HSE06's own, on that build. They're how far the whole zone's edges move, against the mean potential, when the coupling is turned on. The spin–orbit shifts of Se are from r²SCAN in VASP.", "check_against_measurements": {"summary": "The valence offsets were compared with published measurements on 103 pairs, whatever face was measured, and the conduction offsets on 40, many of them derived from measured gaps. They were 0.91 and 0.93 eV off (root mean square). Half of the valence offsets were within 0.38 eV, but 19 missed by over 1 eV, and the worst by 3.9 eV. Sorted afterwards, those with a face that is said to be made neutral by a partly filled plane, or with a warning of a field, did no better than predicting no change, and those with a gap of over 6 eV were about 1.2 eV off. The work and the dipole are unchecked. About a fifth of the library was added after this comparison: most of its magnets, ordered alloys and semimetals, every crystal of over 24 atoms, and those with Pr, Nd or a noble gas.", "properties": {"valence offset": {"bar": "missed, with a mean error in a change of 0.92 eV, against a bar of 0.35 and 1.76 for predicting no change", "least_change_taken_as_resolved": "0.95 eV"}, "conduction offset": {"bar": "missed, with a mean error in a change of 0.70 eV, against a bar of 0.35 and 1.42 for predicting no change", "least_change_taken_as_resolved": "0.95 eV"}}}, "known_limit": "Our DFT code often warns that a k-mesh, which is shifted off Γ, lacks the crystal's symmetry. For 107 bulk crystals with that warning, the HSE06 gaps were within 0.1 eV of VASP's. Its effect on the slabs is untested.", "warnings": ["Only those faces of Bi₂Se₃O₁₀ that have small cells were tried, so it may have one of lower energy.", "Nothing tests how far the two crystals would react in time, or whether this interface could be grown. Other faces, endings or oxygen contents can give very different values."], "caution": "Some of these results are doubtful; see the notes after them.", "substrate": {"formula": "Se", "space_group": "P3_121", "lattice_lengths_A": [4.312, 4.312, 5.031], "face": "(10-10)", "cells_in_the_ending": 1, "outer_planes_before_relaxing": "Se, Se at 0.9 Å, Se at 1.7 Å", "hse06_gap_eV": 1.58, "r2scan_rvv10_gap_without_spin_orbit_coupling_eV": 1.09, "spin_orbit_coupling_included": true, "bare_ionisation_energy_eV": 5.42, "bare_electron_affinity_eV": 3.85}, "film": {"formula": "Bi2Se3O10", "space_group": "C2/c", "lattice_lengths_A": [15.754, 7.417, 8.029], "face": "(110)", "cells_in_the_ending": 1, "outer_planes_before_relaxing": "O, O at 0.3 Å, Se at 0.6 Å, O at 1.0 Å (the cut goes through a plane of O₂, and leaves it partly filled, with O)", "on_the_relaxed_bare_face": "each element's outermost atom lies at a depth of 0.0 Å for O, 0.3 Å for Se and 1.9 Å for Bi", "note": "The lattice lengths are the unstrained crystal's, and the bare levels the strained film's.", "hse06_gap_eV": 4.45, "r2scan_rvv10_gap_without_spin_orbit_coupling_eV": 3.95, "spin_orbit_coupling_included": true, "bare_ionisation_energy_eV": 7.77, "bare_electron_affinity_eV": 3.32}, "fit": "2 cells of Bi₂Se₃O₁₀(110) on 6 of Se(10-10), with [1-10] along [1-210], in 130.2 Å² and 288 atoms; the film is strained by +3.9% and −4.4% in the plane and +1.0% along its normal", "values": {"valence_offset_eV": -2.07, "conduction_offset_eV": 0.8, "work_of_separation_J_per_m2": 0.19, "shortest_distance_across_A": 2.86, "interface_dipole_eV": 0.27, "alignment": "straddling (type I), with the lower conduction edge in Se and the higher valence edge in Se"}, "standard_errors": {}, "definitions": {"valence_offset_eV": "The film's valence edge less the substrate's.", "conduction_offset_eV": "The film's conduction edge less the substrate's.", "work_of_separation_J_per_m2": "The energy to part the interface into two relaxed slabs, with the film still strained.", "shortest_distance_across_A": "The shortest distance between an atom of the substrate and one of the film.", "interface_dipole_eV": "How far joining raises the film's levels against the substrate's, from where a common vacuum level puts them."}, "search": ["the learned potential PET-MAD, with D3's dispersion, relaxed 32 placings, and has a work of separation of 0.19 J/m² for this one", "Se ends, before relaxing and in one cell of its face, in Se, Se at 0.9 Å, Se at 1.7 Å", "Bi₂Se₃O₁₀ ends, before relaxing and in one cell of its face, in O, O at 0.3 Å, Se at 0.6 Å, O at 1.0 Å (the cut goes through a plane of O₂, and leaves it partly filled, with O)"], "other_endings": [], "bonding": "shortest distance across 2.86 Å (O–Se, the film's atom first); contacts within 1.17 times their covalent radii and 0.7 Å of both atoms' shortest: none", "structure": {"cell_A": [[-8.624, 0.0, 0.0], [-4.312, -15.094, 0.0], [0.0, 0.0, 56.0]], "symbols": "Se Se Se Se Se Se Se Se Se Se Se Se Se Se Se Se Se Se Se Se Se Se Se Se Se Se Se Se Se Se Se Se Se Se Se Se Se Se Se Se Se Se Se Se Se Se Se Se Se Se Se Se Se Se Se Se Se Se Se Se Se Se Se Se Se Se Se Se Se Se Se Se Se Se Se Se Se Se Se Se Se Se Se Se Se Se Se Se Se Se Se Se Se Se Se Se Se Se Se Se Se Se Se Se Se Se Se Se O O Se O Bi Se O O O O Se O O O Bi Bi O O O Se O O O O Se Bi O Se O O O O Se O Bi Se O O O O Se O O O Bi Bi O O O Se O O O O Se Bi O Se O O O O Se O Bi Se O O O O Se O O O Bi Bi O O O Se O O O O Se Bi O Se O O O O Se O Bi Se O O O O Se O O O Bi Bi O O O Se O O O O Se Bi O Se O O O O Se O Bi Se O O O O Se O O O Bi Bi O O O Se O O O O Se Bi O Se O O O O Se O Bi Se O O O O Se O O O Bi Bi O O O Se O O O O Se Bi O Se O O", "substrate_atoms": 108, "positions_from_the_learned_potential_A": [[-6.02, -10.17, 6.73], [-7.44, -8.46, 7.51], [-6.0, -6.8, 8.42], [-8.17, -10.08, 10.61], [-5.29, -8.39, 11.45], [-8.13, -6.71, 12.3], [-5.98, -10.06, 14.33], [-7.45, -8.39, 15.18], [-5.98, -6.71, 16.04], [-8.13, -10.06, 18.07], [-5.29, -8.39, 18.92], [-8.13, -6.71, 19.77], [-5.98, -10.06, 21.8], [-7.45, -8.38, 22.63], [-6.03, -6.7, 23.5], [-8.23, -9.96, 25.66], [-5.36, -8.35, 26.46], [-8.13, -6.63, 27.44], [-6.02, -5.14, 6.73], [-7.44, -3.43, 7.51], [-6.0, -1.77, 8.42], [-8.17, -5.04, 10.61], [-5.29, -3.35, 11.45], [-8.13, -1.68, 12.3], [-5.98, -5.03, 14.33], [-7.45, -3.35, 15.18], [-5.98, -1.68, 16.04], [-8.13, -5.03, 18.07], [-5.29, -3.35, 18.92], [-8.13, -1.68, 19.77], [-5.98, -5.03, 21.8], [-7.42, -3.35, 22.68], [-5.99, -1.66, 23.51], [-8.21, -4.95, 25.78], [-5.45, -3.18, 26.54], [-8.39, -1.7, 27.7], [-10.33, -10.17, 6.73], [-3.13, -8.46, 7.51], [-10.32, -6.8, 8.42], [-3.86, -10.08, 10.61], [-9.61, -8.39, 11.45], [-3.82, -6.71, 12.3], [-10.29, -10.06, 14.33], [-3.14, -8.39, 15.18], [-10.29, -6.71, 16.04], [-3.82, -10.06, 18.07], [-9.61, -8.39, 18.92], [-3.82, -6.71, 19.77], [-10.29, -10.06, 21.8], [-3.13, -8.39, 22.68], [-10.34, -6.68, 23.53], [-3.8, -10.03, 25.72], [-9.6, -8.3, 26.66], [-4.11, -6.49, 27.17], [-1.71, -5.14, 6.73], [-3.13, -3.43, 7.51], [-1.69, -1.77, 8.42], [-3.86, -5.04, 10.61], [-0.98, -3.35, 11.45], [-3.82, -1.68, 12.3], [-1.66, -5.03, 14.33], [-3.14, -3.35, 15.18], [-1.66, -1.68, 16.04], [-3.82, -5.03, 18.07], [-0.98, -3.35, 18.92], [-3.82, -1.68, 19.77], [-1.66, -5.03, 21.8], [-3.11, -3.33, 22.6], [-1.67, -1.66, 23.5], [-4.12, -4.85, 25.46], [-1.1, -3.34, 26.66], [-3.88, -1.6, 27.28], [-1.71, -0.11, 6.73], [-7.44, -13.5, 7.51], [-6.0, -11.83, 8.42], [-3.86, -0.01, 10.61], [-5.29, -13.42, 11.45], [-8.13, -11.74, 12.3], [-1.66, 0.0, 14.33], [-7.45, -13.42, 15.18], [-5.98, -11.74, 16.04], [-3.82, 0.0, 18.07], [-5.29, -13.42, 18.92], [-8.13, -11.74, 19.77], [-1.66, 0.0, 21.8], [-7.44, -13.41, 22.65], [-6.01, -11.72, 23.51], [-8.09, -15.02, 25.61], [-5.25, -13.37, 26.76], [-8.14, -11.64, 27.31], [-6.02, -0.11, 6.73], [-11.75, -13.5, 7.51], [-10.32, -11.83, 8.42], [-8.17, -0.01, 10.61], [-9.61, -13.42, 11.45], [-3.82, -11.74, 12.3], [-5.98, 0.0, 14.33], [-11.76, -13.42, 15.18], [-10.29, -11.74, 16.04], [-8.13, 0.0, 18.07], [-9.61, -13.42, 18.92], [-3.82, -11.74, 19.77], [-5.98, 0.0, 21.8], [-11.74, -13.43, 22.7], [-10.29, -11.73, 23.5], [-8.17, -0.03, 26.03], [-9.54, -13.34, 26.47], [-3.75, -11.64, 27.46], [-3.6, -2.03, 49.27], [-10.22, -12.25, 48.78], [-11.13, -10.88, 48.96], [-9.54, -14.71, 47.87], [-3.43, -0.86, 47.35], [-11.26, -14.93, 47.88], [-5.3, -14.61, 47.52], [-7.12, -1.45, 47.44], [-5.13, -11.84, 47.64], [-11.19, -10.47, 47.22], [-5.79, -13.16, 46.91], [-1.9, -2.58, 46.58], [-7.43, -13.25, 47.06], [-11.46, -13.98, 46.44], [-9.67, -12.62, 46.37], [-4.32, -10.38, 45.78], [-4.85, -1.19, 45.41], [-8.44, -1.72, 44.99], [-5.44, -12.88, 45.31], [-1.43, -2.05, 45.07], [-11.13, -11.84, 44.69], [-8.34, -10.75, 44.0], [-9.21, -13.85, 44.43], [-2.12, -0.57, 44.8], [-4.75, -0.35, 43.9], [-4.13, -14.34, 43.84], [-6.39, -0.71, 43.37], [-10.61, -11.8, 43.01], [-5.43, -11.04, 42.9], [-11.31, -10.3, 42.63], [-5.89, -13.67, 42.69], [-11.76, -12.92, 42.42], [-6.58, -12.16, 42.31], [-8.65, -0.6, 41.93], [-6.59, -2.0, 41.49], [-1.64, -1.03, 41.34], [-4.34, -0.45, 41.03], [-7.73, -10.18, 40.93], [-9.16, -12.84, 40.78], [-6.06, -12.21, 40.61], [-9.26, -14.32, 40.1], [-3.28, -11.01, 40.01], [-10.84, -14.79, 39.88], [-1.56, -0.23, 39.83], [-4.3, -13.7, 39.58], [-7.49, -11.45, 39.06], [-8.08, -2.27, 38.81], [-9.58, -10.36, 38.77], [-8.52, -14.14, 38.63], [-11.15, -10.83, 38.54], [-5.73, -12.93, 38.04], [-11.26, -12.32, 37.87], [-12.7, -14.96, 37.72], [-5.3, -2.07, 37.61], [-8.01, -1.47, 37.3], [-3.06, -0.5, 37.15], [-0.99, -1.89, 36.7], [-5.22, -12.98, 36.34], [-8.66, -12.22, 36.23], [-5.91, -11.48, 35.96], [-9.12, -14.85, 36.02], [-6.36, -14.1, 35.75], [-9.81, -13.34, 35.64], [-3.25, -1.78, 35.26], [-7.67, -10.78, 34.83], [-4.88, -2.22, 34.74], [-7.62, -1.8, 33.87], [-11.32, -11.25, 34.27], [-12.22, -14.19, 34.34], [-9.37, -13.27, 33.93], [-8.37, -0.39, 33.45], [-6.48, -12.21, 33.17], [-1.34, -0.77, 33.65], [-4.8, -1.44, 33.18], [-7.63, -14.8, 32.77], [-11.01, -12.49, 32.44], [-9.24, -11.13, 32.17], [-4.69, -11.9, 31.21], [-8.01, -0.02, 31.88], [-6.32, -11.98, 31.55], [-9.47, -14.71, 31.43], [-7.03, -13.3, 30.87], [-2.59, -0.96, 31.1], [-6.85, -10.55, 30.92], [-9.54, -10.19, 30.76], [-6.31, -1.68, 31.26], [-11.29, -10.41, 30.99], [-9.59, -14.21, 29.7], [-10.47, -12.82, 29.95], [-6.42, -0.35, 29.37], [-10.06, -9.58, 49.27], [-3.76, -4.71, 48.78], [-4.66, -3.33, 48.96], [-3.07, -7.16, 47.87], [-9.9, -8.4, 47.35], [-4.8, -7.39, 47.88], [-7.46, -7.06, 47.52], [-4.96, -8.99, 47.44], [-7.29, -4.29, 47.64], [-4.72, -2.93, 47.22], [-7.94, -5.62, 46.91], [-8.37, -10.12, 46.58], [-9.59, -5.7, 47.06], [-4.99, -6.44, 46.44], [-3.2, -5.07, 46.37], [-6.48, -2.83, 45.78], [-2.7, -8.74, 45.41], [-6.29, -9.26, 44.99], [-7.59, -5.33, 45.31], [-7.9, -9.6, 45.07], [-4.66, -4.3, 44.69], [-1.87, -3.2, 44.0], [-2.74, -6.31, 44.43], [-8.58, -8.12, 44.8], [-2.59, -7.89, 43.9], [-6.29, -6.79, 43.84], [-4.23, -8.25, 43.37], [-4.15, -4.26, 43.01], [-7.59, -3.5, 42.9], [-4.84, -2.75, 42.63], [-8.05, -6.12, 42.69], [-5.29, -5.37, 42.42], [-8.74, -4.61, 42.31], [-6.49, -8.15, 41.93], [-4.43, -9.55, 41.49], [-8.11, -8.58, 41.34], [-10.81, -7.99, 41.03], [-1.26, -2.63, 40.93], [-2.69, -5.29, 40.78], [-8.22, -4.67, 40.61], [-2.8, -6.78, 40.1], [-5.44, -3.46, 40.01], [-4.37, -7.24, 39.88], [-8.03, -7.78, 39.83], [-6.46, -6.15, 39.58], [-9.65, -3.9, 39.06], [-5.93, -9.81, 38.81], [-3.11, -2.81, 38.77], [-2.05, -6.59, 38.63], [-4.69, -3.28, 38.54], [-7.88, -5.38, 38.04], [-4.79, -4.77, 37.87], [-6.23, -7.41, 37.72], [-3.14, -9.62, 37.61], [-5.85, -9.01, 37.3], [-9.52, -8.05, 37.15], [-7.46, -9.43, 36.7], [-7.37, -5.44, 36.34], [-2.19, -4.68, 36.23], [-8.07, -3.93, 35.96], [-2.65, -7.3, 36.02], [-8.52, -6.55, 35.75], [-3.34, -5.79, 35.64], [-9.72, -9.33, 35.26], [-1.21, -3.23, 34.8], [-2.8, -9.62, 34.76], [-5.34, -9.54, 34.08], [-4.65, -3.83, 34.31], [-5.51, -6.78, 33.92], [-2.76, -5.72, 33.98], [-5.86, -8.23, 33.25], [-8.75, -4.75, 33.25], [-7.49, -8.49, 33.2], [-2.68, -8.76, 33.3], [-9.6, -7.32, 33.05], [-4.18, -5.08, 32.36], [-2.73, -3.42, 32.15], [-6.43, -4.15, 32.0], [-5.2, -8.14, 31.71], [-8.02, -4.56, 31.76], [-2.46, -6.55, 31.61], [-8.18, -6.04, 31.09], [-9.31, -8.59, 31.18], [-8.61, -3.3, 30.89], [-2.81, -2.57, 30.64], [-4.47, -9.61, 30.19], [-4.5, -2.65, 30.37], [-2.36, -6.51, 29.87], [-3.43, -5.25, 29.72], [-3.3, -7.92, 29.46]], "relaxed_positions_A": [[-6.02, -10.17, 6.73], [-7.44, -8.46, 7.51], [-6.0, -6.8, 8.42], [-8.17, -10.08, 10.61], [-5.29, -8.39, 11.45], [-8.13, -6.71, 12.3], [-5.98, -10.06, 14.33], [-7.45, -8.39, 15.18], [-5.98, -6.71, 16.04], [-8.13, -10.06, 18.07], [-5.29, -8.39, 18.92], [-8.13, -6.71, 19.77], [-5.98, -10.06, 21.8], [-7.46, -8.39, 22.63], [-6.02, -6.7, 23.51], [-8.21, -9.97, 25.61], [-5.34, -8.37, 26.41], [-8.13, -6.63, 27.37], [-6.02, -5.14, 6.73], [-7.44, -3.43, 7.51], [-6.0, -1.77, 8.42], [-8.17, -5.04, 10.61], [-5.29, -3.35, 11.45], [-8.13, -1.68, 12.3], [-5.98, -5.03, 14.33], [-7.45, -3.35, 15.18], [-5.98, -1.68, 16.04], [-8.13, -5.03, 18.07], [-5.29, -3.35, 18.92], [-8.13, -1.68, 19.77], [-5.98, -5.03, 21.8], [-7.44, -3.35, 22.67], [-5.99, -1.66, 23.52], [-8.16, -4.96, 25.7], [-5.43, -3.19, 26.51], [-8.41, -1.71, 27.64], [-10.33, -10.17, 6.73], [-3.13, -8.46, 7.51], [-10.32, -6.8, 8.42], [-3.86, -10.08, 10.61], [-9.61, -8.39, 11.45], [-3.82, -6.71, 12.3], [-10.29, -10.06, 14.33], [-3.14, -8.39, 15.18], [-10.29, -6.71, 16.04], [-3.82, -10.06, 18.07], [-9.61, -8.39, 18.92], [-3.82, -6.71, 19.77], [-10.29, -10.06, 21.8], [-3.14, -8.39, 22.68], [-10.34, -6.68, 23.54], [-3.79, -10.06, 25.65], [-9.61, -8.3, 26.57], [-4.05, -6.51, 27.08], [-1.71, -5.14, 6.73], [-3.13, -3.43, 7.51], [-1.69, -1.77, 8.42], [-3.86, -5.04, 10.61], [-0.98, -3.35, 11.45], [-3.82, -1.68, 12.3], [-1.66, -5.03, 14.33], [-3.14, -3.35, 15.18], [-1.66, -1.68, 16.04], [-3.82, -5.03, 18.07], [-0.98, -3.35, 18.92], [-3.82, -1.68, 19.77], [-1.66, -5.03, 21.8], [-3.12, -3.33, 22.6], [-1.67, -1.67, 23.5], [-4.1, -4.85, 25.4], [-1.09, -3.36, 26.56], [-3.84, -1.61, 27.26], [-1.71, -0.11, 6.73], [-7.44, -13.5, 7.51], [-6.0, -11.83, 8.42], [-3.86, -0.01, 10.61], [-5.29, -13.42, 11.45], [-8.13, -11.74, 12.3], [-1.66, 0.0, 14.33], [-7.45, -13.42, 15.18], [-5.98, -11.74, 16.04], [-3.82, 0.0, 18.07], [-5.29, -13.42, 18.92], [-8.13, -11.74, 19.77], [-1.66, 0.0, 21.8], [-7.45, -13.41, 22.65], [-6.01, -11.73, 23.51], [-8.08, -15.04, 25.58], [-5.25, -13.37, 26.69], [-8.16, -11.64, 27.28], [-6.02, -0.11, 6.73], [-11.75, -13.5, 7.51], [-10.32, -11.83, 8.42], [-8.17, -0.01, 10.61], [-9.61, -13.42, 11.45], [-3.82, -11.74, 12.3], [-5.98, 0.0, 14.33], [-11.76, -13.42, 15.18], [-10.29, -11.74, 16.04], [-8.13, 0.0, 18.07], [-9.61, -13.42, 18.92], [-3.82, -11.74, 19.77], [-5.98, 0.0, 21.8], [-11.75, -13.43, 22.71], [-10.28, -11.73, 23.51], [-8.17, -0.04, 25.96], [-9.56, -13.36, 26.44], [-3.73, -11.65, 27.42], [-3.6, -2.03, 49.24], [-10.23, -12.25, 48.74], [-11.13, -10.87, 48.93], [-9.54, -14.71, 47.84], [-3.43, -0.85, 47.32], [-11.27, -14.93, 47.84], [-5.31, -14.61, 47.49], [-7.12, -1.45, 47.41], [-5.14, -11.84, 47.61], [-11.19, -10.47, 47.19], [-5.79, -13.16, 46.88], [-1.9, -2.57, 46.55], [-7.44, -13.25, 47.03], [-11.46, -13.98, 46.41], [-9.67, -12.61, 46.34], [-4.32, -10.38, 45.75], [-4.86, -1.19, 45.38], [-8.45, -1.72, 44.96], [-5.44, -12.88, 45.28], [-1.44, -2.05, 45.04], [-11.13, -11.84, 44.66], [-8.34, -10.74, 43.97], [-9.21, -13.85, 44.39], [-2.12, -0.57, 44.77], [-4.75, -0.34, 43.87], [-4.13, -14.34, 43.81], [-6.39, -0.71, 43.34], [-10.62, -11.8, 42.98], [-5.44, -11.04, 42.87], [-11.31, -10.3, 42.6], [-5.89, -13.66, 42.66], [-11.76, -12.92, 42.39], [-6.58, -12.16, 42.28], [-8.65, -0.6, 41.9], [-6.59, -2.0, 41.46], [-1.64, -1.03, 41.31], [-4.35, -0.45, 41.0], [-7.73, -10.18, 40.9], [-9.16, -12.84, 40.75], [-6.07, -12.21, 40.58], [-9.27, -14.32, 40.07], [-3.29, -11.01, 39.98], [-10.84, -14.79, 39.85], [-1.56, -0.23, 39.8], [-4.31, -13.7, 39.55], [-7.49, -11.44, 39.03], [-8.09, -2.27, 38.78], [-9.59, -10.36, 38.74], [-8.52, -14.14, 38.6], [-11.16, -10.83, 38.51], [-5.73, -12.92, 38.0], [-11.26, -12.31, 37.84], [-12.7, -14.96, 37.68], [-5.3, -2.07, 37.58], [-8.01, -1.46, 37.26], [-3.06, -0.5, 37.12], [-1.0, -1.89, 36.67], [-5.22, -12.98, 36.31], [-8.66, -12.22, 36.2], [-5.92, -11.48, 35.93], [-9.12, -14.84, 35.99], [-6.36, -14.1, 35.72], [-9.81, -13.34, 35.6], [-3.26, -1.78, 35.23], [-7.67, -10.79, 34.79], [-4.89, -2.22, 34.71], [-7.64, -1.84, 33.86], [-11.32, -11.25, 34.25], [-12.2, -14.22, 34.35], [-9.37, -13.26, 33.91], [-8.36, -0.41, 33.45], [-6.47, -12.24, 33.17], [-1.33, -0.77, 33.62], [-4.81, -1.44, 33.15], [-7.63, -14.81, 32.74], [-11.01, -12.49, 32.42], [-9.24, -11.13, 32.14], [-4.68, -11.92, 31.19], [-7.97, -0.02, 31.89], [-6.3, -11.99, 31.55], [-9.45, -14.71, 31.39], [-7.04, -13.3, 30.87], [-2.56, -0.97, 31.08], [-6.83, -10.55, 30.95], [-9.54, -10.19, 30.73], [-6.3, -1.68, 31.21], [-11.29, -10.4, 30.96], [-9.57, -14.2, 29.66], [-10.45, -12.81, 29.94], [-6.39, -0.34, 29.34], [-10.07, -9.57, 49.24], [-3.76, -4.7, 48.74], [-4.67, -3.33, 48.93], [-3.07, -7.16, 47.84], [-9.9, -8.4, 47.32], [-4.8, -7.39, 47.84], [-7.46, -7.06, 47.49], [-4.97, -8.99, 47.41], [-7.29, -4.29, 47.61], [-4.72, -2.92, 47.19], [-7.95, -5.62, 46.88], [-8.37, -10.12, 46.55], [-9.59, -5.7, 47.03], [-4.99, -6.43, 46.41], [-3.2, -5.07, 46.34], [-6.48, -2.83, 45.75], [-2.7, -8.74, 45.38], [-6.29, -9.26, 44.96], [-7.6, -5.33, 45.28], [-7.9, -9.6, 45.04], [-4.66, -4.29, 44.66], [-1.87, -3.2, 43.97], [-2.74, -6.31, 44.39], [-8.59, -8.12, 44.77], [-2.59, -7.89, 43.87], [-6.29, -6.79, 43.81], [-4.24, -8.25, 43.34], [-4.15, -4.25, 42.98], [-7.59, -3.49, 42.87], [-4.85, -2.75, 42.6], [-8.05, -6.12, 42.66], [-5.29, -5.37, 42.39], [-8.74, -4.61, 42.28], [-6.5, -8.15, 41.9], [-4.43, -9.55, 41.46], [-8.11, -8.58, 41.31], [-10.82, -7.99, 41.0], [-1.26, -2.63, 40.9], [-2.69, -5.29, 40.75], [-8.22, -4.66, 40.58], [-2.8, -6.77, 40.07], [-5.44, -3.46, 39.98], [-4.37, -7.24, 39.85], [-8.03, -7.78, 39.8], [-6.46, -6.15, 39.55], [-9.65, -3.9, 39.03], [-5.93, -9.81, 38.78], [-3.12, -2.81, 38.74], [-2.05, -6.59, 38.6], [-4.69, -3.28, 38.51], [-7.89, -5.38, 38.0], [-4.8, -4.77, 37.84], [-6.23, -7.41, 37.68], [-3.14, -9.61, 37.58], [-5.86, -9.01, 37.26], [-9.53, -8.05, 37.12], [-7.46, -9.43, 36.67], [-7.38, -5.43, 36.31], [-2.2, -4.68, 36.2], [-8.07, -3.93, 35.93], [-2.65, -7.3, 35.99], [-8.52, -6.55, 35.72], [-3.34, -5.79, 35.6], [-9.72, -9.33, 35.23], [-1.22, -3.24, 34.76], [-2.8, -9.62, 34.73], [-5.33, -9.58, 34.04], [-4.66, -3.83, 34.29], [-5.48, -6.82, 33.91], [-2.75, -5.71, 33.96], [-5.85, -8.25, 33.23], [-8.73, -4.75, 33.24], [-7.48, -8.49, 33.2], [-2.68, -8.76, 33.28], [-9.58, -7.32, 33.02], [-4.17, -5.09, 32.33], [-2.72, -3.42, 32.13], [-6.43, -4.15, 31.97], [-5.19, -8.16, 31.68], [-8.02, -4.56, 31.74], [-2.43, -6.55, 31.59], [-8.18, -6.06, 31.09], [-9.29, -8.6, 31.16], [-8.61, -3.31, 30.87], [-2.8, -2.58, 30.61], [-4.48, -9.61, 30.14], [-4.49, -2.64, 30.35], [-2.38, -6.5, 29.85], [-3.47, -5.25, 29.76], [-3.3, -7.91, 29.46]], "largest_force_eV_per_A": 0.077}, "notes_on_the_results": {"warnings": ["Bi₂Se₃O₁₀'s bare levels, and so the dipole, are those of its partly filled plane, and may be far from a real surface's. So may the line-up, where the crystals hardly bond.", "The joined cell has rearranged, moving an atom of O in Bi₂Se₃O₁₀ by 1.5 Å, and another search could end elsewhere.", "Alone, the slab of Bi₂Se₃O₁₀ has rearranged, moving an atom of O by 1.2 Å, much as in the joined cell. Its bare levels are that slab's, and the work is measured against it.", "In the joined cell, through much of the slab of Bi₂Se₃O₁₀, some distances between neighbours have changed by about 0.4 Å beyond any strain, so it may no longer have the structure that is named.", "The comparison with measurements had no search of the whole zone, and took every spin–orbit shift from r²SCAN, so it doesn't test how the edges of Bi₂Se₃O₁₀ are found here."]}, "run_times": ["structure search with the learned potential PET-MAD and D3 (288 atoms): 1,434 s on 16 vCPUs (AMD EPYC).", "r²SCAN+rVV10 potentials and edges of a bulk crystal in our DFT code, 2 runs (3 to 30 atoms): 12 to 14 s each on 16 vCPUs (AMD EPYC, Intel Xeon).", "HSE06 band edges of a bulk crystal in our DFT code (3 atoms): 12 s on 16 vCPUs (AMD EPYC).", "HSE06 band edges of a bulk crystal in our DFT code (30 atoms): 10 s on 60 vCPUs (AMD EPYC).", "r²SCAN+rVV10 relaxation of a slab in our DFT code, 3 runs (108 to 288 atoms): 72 to 1,974 s each on 16 vCPUs (AMD EPYC, Intel Xeon).", "r²SCAN+rVV10 single point of a slab in our DFT code (288 atoms): 310 s on 60 vCPUs (AMD EPYC).", "r²SCAN+rVV10 single point of a slab in our DFT code, 2 runs (108 to 180 atoms): 149 to 172 s each on 16 vCPUs (AMD EPYC, Intel Xeon).", "HSE06 band edges of Se, at listed points and over the zone, in our DFT code (3 atoms): 19 s on 16 vCPUs (AMD EPYC).", "HSE06 band edges of Bi₂Se₃O₁₀, at listed points and over the zone, in our DFT code (30 atoms): 31 s on 16 vCPUs (Intel Xeon).", "HSE06 band edges of Bi₂Se₃O₁₀ over the zone, without and with spin–orbit coupling, each started from r²SCAN, in our DFT code (30 atoms): 659 s on 16 vCPUs (Intel Xeon)."]}